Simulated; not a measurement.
{"formula": "CaLaNi2Ga4", "space_group": "Amm2", "property": "orbital make-up of the electronic states", "method": {"name": "r²SCAN, with Löwdin's projections of the states", "program": "our DFT code", "known_error": "In our tests on 61 crystals, our DFT code and VASP agreed within 0.05 eV on a centre and 1 point on a share nine times in ten, but another choice of orbitals often changes a share by 10 to 60% of itself, and typically moves a centre by 0.1 eV, or by 0.3 for an early metal's d and 0.7 for a metal's p."}, "notes": ["Our DFT code projects the states on free atoms' orbitals, made orthogonal by Löwdin's method, and our own script averages over energy, so counts and shares are approximate.", "A shell's centre is the mean energy of the middle 80% of its filled states, over all its element's atoms, and its marks are the means around their 10% and 90% points. Its count includes its share of the bonds, so a formally empty shell has one too.", "Energies are from the Fermi level, and states are counted down to −12 eV, or −17 for La 5d, Ga 4s and Ga 4p. A shell may have gaps between its marks, so its centre is a mean and needn't be a level. Weight in a distant band can pull a mark far out, and the centre too.", "Densities of states are of both spins, and are converged to about 5%, except beside narrow peaks and in dips. Those at the Fermi level are averaged over about 0.1 eV, so beside a steep edge they take in its tail.", "The rest of the states lies in shells that aren't named, such as most elements' outer s, or in no orbital, as between the atoms. Most metals' empty p shells aren't projected on, so their neighbours' counts and shares take in part of that weight.", "The empty d shell of Ca is projected on for the shares, and not for the counts.", "The d shells of Ca and La are wide enough to take in part of the neighbours' states, so their weight in the filled states and at the Fermi level can be too high.", "The f shell of La is empty in the free atom, so its count is mixed in from other states, and its weight in the filled states and at the Fermi level depends much on the projection."], "structure": {"cell": {"a": 6.904, "b": 4.022, "c": 10.806}, "sites": [["Ca", "2a", 0, 0, 0], ["La", "2b", 0.5, 0, 0.1089], ["Ni", "2a", 0, 0, 0.2728], ["Ni", "2b", 0.5, 0, 0.8344], ["Ga", "4c", 0.1895, 0, 0.7245], ["Ga", "4c", 0.3048, 0, 0.3888]], "relaxed_in": "r²SCAN", "starting_structure": "a guess, made by putting other elements into a known structure and scaling its cell"}, "values": {"filled_shells": {"La 5d": {"electrons_per_atom": 2.3, "centre_eV": -2.29, "lower_mark_eV": -6.7, "upper_mark_eV": -0.2}, "La 4f": {"electrons_per_atom": 0.2, "centre_eV": -1.56, "lower_mark_eV": -4.3, "upper_mark_eV": -0.2}, "Ni 3d": {"electrons_per_atom": 8.9, "centre_eV": -1.94, "lower_mark_eV": -3.0, "upper_mark_eV": -1.0}, "Ga 4s": {"electrons_per_atom": 1.2, "centre_eV": -6.42, "lower_mark_eV": -9.1, "upper_mark_eV": -2.3}, "Ga 4p": {"electrons_per_atom": 2.3, "centre_eV": -2.79, "lower_mark_eV": -7.0, "upper_mark_eV": -0.5}}, "states_at_the_fermi_level_per_eV_per_atom": 0.52, "mean_states_per_eV_per_atom_in_ranges_from_the_fermi_level": {"−1.5 to 0 eV": 0.72, "−0.3 to 0 eV": 0.59, "0 to 0.3 eV": 0.46, "0 to 1.5 eV": 0.4}, "shares_at_the_fermi_level_percent": {"Ga 4p": 38, "La 5d": 21, "Ni 3d": 20, "Ca 3d": 8, "Ga 4s": 4, "La 4f": 2, "the rest": 7}, "states_at_the_fermi_level_per_eV_per_atom_of_its_element": {"Ca 3d": 0.33, "La 5d": 0.88, "La 4f": 0.069, "Ni 3d": 0.41, "Ga 4s": 0.043, "Ga 4p": 0.4}}, "ground_state": {"method": "r²SCAN", "program": "our DFT code", "energy_above_hull_meV_per_atom": 34, "magnetic_order": "none"}, "notes_on_the_results": {"notes": ["Within 1.5 eV of the Fermi level the density of states, per eV and atom and averaged over about 0.1 eV, is highest (1.19) at −1.30 eV. Within 1.5 eV of the Fermi level it is lowest (0.30) at +0.80 eV."]}, "run_times": {"this_property": ["Our DFT code, r²SCAN single point with density of states, 2 runs (8 atoms, 500 k-points, 2,890-point k-mesh for the density of states): 58 to 66 s each on 16 vCPUs (AMD EPYC).", "Of these, the runs added for the analysis of the shells (methods run: r²SCAN) used 18 vCPU-minutes.", "Of these, the runs added for the analysis of the Fermi level (methods run: r²SCAN) used 15 vCPU-minutes.", "A calculation may also rest on runs that weren't added for it."]}}